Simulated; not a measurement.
{"series": "On NiCl₂(10-14), one Ni atom takes one CH₃CN after another", "what_changes": "their number", "about": "These values are gathered from the members' own records, and the series may have further members that aren't given here. A pair of members is compared in the methods that have both. The methods disagree on it if two put it in opposite orders, each by more than any stated margin, and it's otherwise too close to tell if one is within that margin. Signs are counted likewise. A percentage is null where the mean size is within the margin. Agreement between methods doesn't show that they're right.", "quantities": [{"quantity": "the energy to take up the last ligand, in eV", "methods_and_checks": ["A model of a step in thermal atomic layer etching. Materials and reagents are varied systematically, so this pair needn't be a known or workable etch. Each value is the energy of its equation's right side less the left, so a large positive one is a very unfavourable step. What isn't in square brackets is a gas. Each gas is the one written molecule, though some would condense or form dimers, as those of Al and Ga do strongly. Plane-wave PAW DFT, with no zero-point terms. Learned potentials proposed the structures, r²SCAN+rVV10 converged them, and any other method is a single point on those. RPBE has no dispersion term, so can put a state that dispersion binds, as it does a large adsorbed molecule, far too high. This sort of step hasn't been checked against measurements on surfaces. With two or more ligands on the atom, one search alone can miss a far lower form. "], "members": [{"member": "1", "note": "[surface] + CH₃CN → [Ni with 1 CH₃CN].", "r²SCAN+rVV10": -0.91, "HSE06-D3(BJ)": -0.8, "rev-vdW-DF2": -0.8, "RPBE": -0.36, "ωB97M-V": -0.83}, {"member": "2", "note": "[Ni with 1 CH₃CN] + CH₃CN → [Ni with 2 CH₃CN]. With 2 CH₃CN, 1 of the surface's own Cl has gone to a new site, and that state's energy includes this, on which the methods can differ much.", "r²SCAN+rVV10": -0.6, "HSE06-D3(BJ)": -0.52, "rev-vdW-DF2": -0.44, "RPBE": 0.3, "ωB97M-V": -0.6}], "agreement": {"margin": 0.03, "all methods but RPBE": {"on_each_member's_sign": {"agree": 2, "disagree": 0}, "on_each_pair's_order": {"agree": 1, "disagree": 0}}, "all methods": {"on_each_member's_sign": {"agree": 1, "disagree": 1}, "on_each_pair's_order": {"agree": 1, "disagree": 0}}, "HSE06-D3(BJ) against r²SCAN+rVV10": {"on_each_member's_sign": {"agree": 2, "disagree": 0}, "on_each_pair's_order": {"agree": 1, "disagree": 0}, "mean_difference": 0.095, "mean_absolute_difference_as_percent_of_the_mean_size": 12.6, "mean_absolute_difference_in_changes_between_members_as_percent_of_their_mean_size": 9.7}, "rev-vdW-DF2 against r²SCAN+rVV10": {"on_each_member's_sign": {"agree": 2, "disagree": 0}, "on_each_pair's_order": {"agree": 1, "disagree": 0}, "mean_difference": 0.135, "mean_absolute_difference_as_percent_of_the_mean_size": 17.9, "mean_absolute_difference_in_changes_between_members_as_percent_of_their_mean_size": 16.1}, "ωB97M-V against r²SCAN+rVV10": {"on_each_member's_sign": {"agree": 2, "disagree": 0}, "on_each_pair's_order": {"agree": 1, "disagree": 0}, "mean_difference": 0.04, "mean_absolute_difference_as_percent_of_the_mean_size": 5.3, "mean_absolute_difference_in_changes_between_members_as_percent_of_their_mean_size": 25.8}, "RPBE against r²SCAN+rVV10": {"on_each_member's_sign": {"agree": 1, "disagree": 1}, "on_each_pair's_order": {"agree": 1, "disagree": 0}, "mean_difference": 0.725, "mean_absolute_difference_as_percent_of_the_mean_size": 96.0, "mean_absolute_difference_in_changes_between_members_as_percent_of_their_mean_size": 112.9}}}, {"quantity": "the energy for the atom to leave with its ligands, in eV", "methods_and_checks": ["A model of a step in thermal atomic layer etching. Materials and reagents are varied systematically, so this pair needn't be a known or workable etch. Each value is the energy of its equation's right side less the left, so a large positive one is a very unfavourable step. What isn't in square brackets is a gas. Each gas is the one written molecule, though some would condense or form dimers, as those of Al and Ga do strongly. Plane-wave PAW DFT, with no zero-point terms. Learned potentials proposed the structures, r²SCAN+rVV10 converged them, and any other method is a single point on those. RPBE has no dispersion term, so can put a state that dispersion binds, as it does a large adsorbed molecule, far too high. This sort of step hasn't been checked against measurements on surfaces. With two or more ligands on the atom, one search alone can miss a far lower form. "], "members": [{"member": "1", "note": "[Ni with 1 CH₃CN] → [vacancy] + NiCl₂(CH₃CN).", "r²SCAN+rVV10": 3.31, "HSE06-D3(BJ)": 3.15, "rev-vdW-DF2": 2.75, "RPBE": 1.16, "ωB97M-V": 3.38}, {"member": "2", "note": "[Ni with 2 CH₃CN] → [vacancy] + NiCl₂(CH₃CN)₂. With 2 CH₃CN, 1 of the surface's own Cl has gone to a new site, and that state's energy includes this, on which the methods can differ much. In r²SCAN+rVV10 another spin of NiCl₂(CH₃CN)₂ lies within 0.3 eV, which the other methods didn't calculate and may prefer.", "r²SCAN+rVV10": 3.14, "HSE06-D3(BJ)": 2.98, "rev-vdW-DF2": 2.66, "RPBE": 0.56, "ωB97M-V": 3.32}], "agreement": {"margin": 0.03, "all methods but RPBE": {"on_each_member's_sign": {"agree": 2, "disagree": 0}, "on_each_pair's_order": {"agree": 1, "disagree": 0}}, "all methods": {"on_each_member's_sign": {"agree": 2, "disagree": 0}, "on_each_pair's_order": {"agree": 1, "disagree": 0}}, "HSE06-D3(BJ) against r²SCAN+rVV10": {"on_each_member's_sign": {"agree": 2, "disagree": 0}, "on_each_pair's_order": {"agree": 1, "disagree": 0}, "mean_difference": -0.16, "mean_absolute_difference_as_percent_of_the_mean_size": 5.0, "mean_absolute_difference_in_changes_between_members_as_percent_of_their_mean_size": 0.0}, "rev-vdW-DF2 against r²SCAN+rVV10": {"on_each_member's_sign": {"agree": 2, "disagree": 0}, "on_each_pair's_order": {"agree": 1, "disagree": 0}, "mean_difference": -0.52, "mean_absolute_difference_as_percent_of_the_mean_size": 16.1, "mean_absolute_difference_in_changes_between_members_as_percent_of_their_mean_size": 47.1}, "ωB97M-V against r²SCAN+rVV10": {"on_each_member's_sign": {"agree": 2, "disagree": 0}, "on_each_pair's_order": {"agree": 1, "disagree": 0}, "mean_difference": 0.125, "mean_absolute_difference_as_percent_of_the_mean_size": 3.9, "mean_absolute_difference_in_changes_between_members_as_percent_of_their_mean_size": 64.7}, "RPBE against r²SCAN+rVV10": {"on_each_member's_sign": {"agree": 2, "disagree": 0}, "on_each_pair's_order": {"agree": 1, "disagree": 0}, "mean_difference": -2.37, "mean_absolute_difference_as_percent_of_the_mean_size": 73.3, "mean_absolute_difference_in_changes_between_members_as_percent_of_their_mean_size": 252.9}}}, {"quantity": "the energy of the whole removal from this site, in eV", "methods_and_checks": ["A model of a step in thermal atomic layer etching. Materials and reagents are varied systematically, so this pair needn't be a known or workable etch. Each value is the energy of its equation's right side less the left, so a large positive one is a very unfavourable step. What isn't in square brackets is a gas. Each gas is the one written molecule, though some would condense or form dimers, as those of Al and Ga do strongly. Plane-wave PAW DFT, with no zero-point terms. Learned potentials proposed the structures, r²SCAN+rVV10 converged them, and any other method is a single point on those. RPBE has no dispersion term, so can put a state that dispersion binds, as it does a large adsorbed molecule, far too high. This sort of step hasn't been checked against measurements on surfaces. With two or more ligands on the atom, one search alone can miss a far lower form. "], "members": [{"member": "1", "note": "[surface] + CH₃CN → [vacancy] + NiCl₂(CH₃CN).", "r²SCAN+rVV10": 2.4, "HSE06-D3(BJ)": 2.35, "rev-vdW-DF2": 1.95, "RPBE": 0.8, "ωB97M-V": 2.55}, {"member": "2", "note": "[surface] + 2 CH₃CN → [vacancy] + NiCl₂(CH₃CN)₂. In r²SCAN+rVV10 another spin of NiCl₂(CH₃CN)₂ lies within 0.3 eV, which the other methods didn't calculate and may prefer.", "r²SCAN+rVV10": 1.64, "HSE06-D3(BJ)": 1.66, "rev-vdW-DF2": 1.43, "RPBE": 0.5, "ωB97M-V": 1.89}], "agreement": {"margin": 0.03, "all methods but RPBE": {"on_each_member's_sign": {"agree": 2, "disagree": 0}, "on_each_pair's_order": {"agree": 1, "disagree": 0}}, "all methods": {"on_each_member's_sign": {"agree": 2, "disagree": 0}, "on_each_pair's_order": {"agree": 1, "disagree": 0}}, "HSE06-D3(BJ) against r²SCAN+rVV10": {"on_each_member's_sign": {"agree": 2, "disagree": 0}, "on_each_pair's_order": {"agree": 1, "disagree": 0}, "mean_difference": -0.015, "mean_absolute_difference_as_percent_of_the_mean_size": 1.7, "mean_absolute_difference_in_changes_between_members_as_percent_of_their_mean_size": 9.2}, "rev-vdW-DF2 against r²SCAN+rVV10": {"on_each_member's_sign": {"agree": 2, "disagree": 0}, "on_each_pair's_order": {"agree": 1, "disagree": 0}, "mean_difference": -0.33, "mean_absolute_difference_as_percent_of_the_mean_size": 16.3, "mean_absolute_difference_in_changes_between_members_as_percent_of_their_mean_size": 31.6}, "ωB97M-V against r²SCAN+rVV10": {"on_each_member's_sign": {"agree": 2, "disagree": 0}, "on_each_pair's_order": {"agree": 1, "disagree": 0}, "mean_difference": 0.2, "mean_absolute_difference_as_percent_of_the_mean_size": 9.9, "mean_absolute_difference_in_changes_between_members_as_percent_of_their_mean_size": 13.2}, "RPBE against r²SCAN+rVV10": {"on_each_member's_sign": {"agree": 2, "disagree": 0}, "on_each_pair's_order": {"agree": 1, "disagree": 0}, "mean_difference": -1.37, "mean_absolute_difference_as_percent_of_the_mean_size": 67.8, "mean_absolute_difference_in_changes_between_members_as_percent_of_their_mean_size": 60.5}}}, {"quantity": "the energy of the whole removal from the bulk crystal, in eV", "methods_and_checks": ["A model of a step in thermal atomic layer etching. Materials and reagents are varied systematically, so this pair needn't be a known or workable etch. Each value is the energy of its equation's right side less the left, so a large positive one is a very unfavourable step. What isn't in square brackets is a gas. Each gas is the one written molecule, though some would condense or form dimers, as those of Al and Ga do strongly. Plane-wave PAW DFT, with no zero-point terms. Learned potentials proposed the structures, r²SCAN+rVV10 converged them, and any other method is a single point on those. RPBE has no dispersion term, so can put a state that dispersion binds, as it does a large adsorbed molecule, far too high. This sort of step hasn't been checked against measurements on surfaces. With two or more ligands on the atom, one search alone can miss a far lower form. "], "members": [{"member": "1", "note": "[Ni's share of the crystal] + CH₃CN → NiCl₂(CH₃CN).", "r²SCAN+rVV10": 1.59, "HSE06-D3(BJ)": 1.61, "rev-vdW-DF2": 1.23, "RPBE": 0.3, "ωB97M-V": 1.7}, {"member": "2", "note": "[Ni's share of the crystal] + 2 CH₃CN → NiCl₂(CH₃CN)₂. In r²SCAN+rVV10 another spin of NiCl₂(CH₃CN)₂ lies within 0.3 eV, which the other methods didn't calculate and may prefer.", "r²SCAN+rVV10": 0.83, "HSE06-D3(BJ)": 0.92, "rev-vdW-DF2": 0.71, "RPBE": 0.0, "ωB97M-V": 1.05}], "agreement": {"margin": 0.03, "all methods but RPBE": {"on_each_member's_sign": {"agree": 2, "disagree": 0}, "on_each_pair's_order": {"agree": 1, "disagree": 0}}, "all methods": {"on_each_member's_sign": {"agree": 1, "disagree": 0, "too_close_to_tell": 1}, "on_each_pair's_order": {"agree": 1, "disagree": 0}}, "HSE06-D3(BJ) against r²SCAN+rVV10": {"on_each_member's_sign": {"agree": 2, "disagree": 0}, "on_each_pair's_order": {"agree": 1, "disagree": 0}, "mean_difference": 0.055, "mean_absolute_difference_as_percent_of_the_mean_size": 4.5, "mean_absolute_difference_in_changes_between_members_as_percent_of_their_mean_size": 9.2}, "rev-vdW-DF2 against r²SCAN+rVV10": {"on_each_member's_sign": {"agree": 2, "disagree": 0}, "on_each_pair's_order": {"agree": 1, "disagree": 0}, "mean_difference": -0.24, "mean_absolute_difference_as_percent_of_the_mean_size": 19.8, "mean_absolute_difference_in_changes_between_members_as_percent_of_their_mean_size": 31.6}, "ωB97M-V against r²SCAN+rVV10": {"on_each_member's_sign": {"agree": 2, "disagree": 0}, "on_each_pair's_order": {"agree": 1, "disagree": 0}, "mean_difference": 0.165, "mean_absolute_difference_as_percent_of_the_mean_size": 13.6, "mean_absolute_difference_in_changes_between_members_as_percent_of_their_mean_size": 14.5}, "RPBE against r²SCAN+rVV10": {"on_each_member's_sign": {"agree": 1, "disagree": 0, "too_close_to_tell": 1}, "on_each_pair's_order": {"agree": 1, "disagree": 0}, "mean_difference": -1.06, "mean_absolute_difference_as_percent_of_the_mean_size": 87.6, "mean_absolute_difference_in_changes_between_members_as_percent_of_their_mean_size": 60.5}}}]}